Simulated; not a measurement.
{"series": "Clusters of 6 atoms on fluorinated α-Al₂O₃(0001), with 15.3 bridging F per nm²", "what_changes": "the metal", "about": "These values are gathered from the members' own records, and the series may have further members that aren't given here. A pair of members is compared in the methods that have both. The methods disagree on it if two put it in opposite orders, each by more than any stated margin, and it's otherwise too close to tell if one is within that margin. Signs are counted likewise. A percentage is null where the mean size is within the margin. Agreement between methods doesn't show that they're right.", "quantities": [{"quantity": "heaped less flat, for the whole cluster (positive if flat is lower), in eV", "methods_and_checks": ["Slab DFT in our DFT code, on the lowest flat and heaped clusters that a search with learned potentials and DFT found. Each semilocal method relaxed those, and any hybrid's or VASP's values are single points. A positive binding is a gain. One that breaks or much stretches a bond of the slab counts as reacted, and is used only where no other was found, or where most clusters react. A cluster is heaped if an atom sits on top of others, or stands over 1.2 Å above one and clearly further from the slab, so an upright one counts. Any other is called flat, and can be tilted, puckered or even three-dimensional. Either may be a saddle. This method missed our own marks against measurements. In r²SCAN+rVV10, dimers' binding on metals had a median error of 47% (0.09 eV; always guessing the measured median gives 34%), too strong in 6 of 14, with the right sign in 10 of 11 changes over 0.1 eV. Lone atoms' binding, nearly all on metals, had a median error of 26% (0.53 eV; always guessing the measured median gives 15%), too strong in 21 of 26, with the right sign in 48 of 62 changes over 0.1 eV. Whether the flat cluster of six is the lower gave the observed wetting in 50 of 59 pairs, and wrongly said 'wets' in 9 and 'does not wet' in 0, while guessing that metals alone are wetted gets 50. No nitride, silica or passivated face was among these. The search can miss a form's lowest cluster, and the slab, its mesh or a sheet's cell can be too small. A search of twice the effort from another seed, on 25 random pairs whose surface mostly stays intact, ended over 0.1 eV lower for 8 of 129 structures and as much higher for 1 (by at most 1.2 eV, or 11% of that one's binding against free atoms). It found 6 forms that the first hadn't, and missed 3. With a denser mesh (and a metal one layer thicker) or a wider sheet, the binding per atom of 12 clusters of four against free atoms moved by at most 0.09 eV (2%). Heaped less flat moved by at most 0.11 eV (10% of its mean size), but for one case whose new search missed the lowest heap, by 2.0 eV."], "members": [{"member": "Cu", "note": "Its own record lists doubts.", "r²SCAN+rVV10": -0.06, "PBEsol": -0.05, "rev-vdW-DF2": 0.24, "HSE06+D3(BJ)": 0.29}, {"member": "Ir", "note": "Its flat form's atoms differ in height by 1.1 Å, so that form isn't a level layer. Its own record lists doubts.", "r²SCAN+rVV10": -0.61, "PBEsol": -0.57, "rev-vdW-DF2": -0.26, "HSE06+D3(BJ)": -0.56}], "agreement": {"margin": 0.05, "all methods": {"on_each_member's_sign": {"agree": 1, "disagree": 1}, "on_each_pair's_order": {"agree": 1, "disagree": 0}}, "PBEsol against r²SCAN+rVV10": {"on_each_member's_sign": {"agree": 1, "disagree": 0, "too_close_to_tell": 1}, "on_each_pair's_order": {"agree": 1, "disagree": 0}, "mean_difference": 0.025, "mean_absolute_difference_as_percent_of_the_mean_size": 7.5, "mean_absolute_difference_in_changes_between_members_as_percent_of_their_mean_size": 5.5}, "rev-vdW-DF2 against r²SCAN+rVV10": {"on_each_member's_sign": {"agree": 1, "disagree": 1}, "on_each_pair's_order": {"agree": 1, "disagree": 0}, "mean_difference": 0.325, "mean_absolute_difference_as_percent_of_the_mean_size": 97.0, "mean_absolute_difference_in_changes_between_members_as_percent_of_their_mean_size": 9.1}, "HSE06+D3(BJ) against r²SCAN+rVV10": {"on_each_member's_sign": {"agree": 1, "disagree": 1}, "on_each_pair's_order": {"agree": 1, "disagree": 0}, "mean_difference": 0.2, "mean_absolute_difference_as_percent_of_the_mean_size": 59.7, "mean_absolute_difference_in_changes_between_members_as_percent_of_their_mean_size": 54.5}}}, {"quantity": "binding per atom, against lone adatoms, in eV", "methods_and_checks": ["Slab DFT in our DFT code, on the lowest flat and heaped clusters that a search with learned potentials and DFT found. Each semilocal method relaxed those, and any hybrid's or VASP's values are single points. A positive binding is a gain. One that breaks or much stretches a bond of the slab counts as reacted, and is used only where no other was found, or where most clusters react. A cluster is heaped if an atom sits on top of others, or stands over 1.2 Å above one and clearly further from the slab, so an upright one counts. Any other is called flat, and can be tilted, puckered or even three-dimensional. Either may be a saddle. This method missed our own marks against measurements. In r²SCAN+rVV10, dimers' binding on metals had a median error of 47% (0.09 eV; always guessing the measured median gives 34%), too strong in 6 of 14, with the right sign in 10 of 11 changes over 0.1 eV. Lone atoms' binding, nearly all on metals, had a median error of 26% (0.53 eV; always guessing the measured median gives 15%), too strong in 21 of 26, with the right sign in 48 of 62 changes over 0.1 eV. Whether the flat cluster of six is the lower gave the observed wetting in 50 of 59 pairs, and wrongly said 'wets' in 9 and 'does not wet' in 0, while guessing that metals alone are wetted gets 50. No nitride, silica or passivated face was among these. The search can miss a form's lowest cluster, and the slab, its mesh or a sheet's cell can be too small. A search of twice the effort from another seed, on 25 random pairs whose surface mostly stays intact, ended over 0.1 eV lower for 8 of 129 structures and as much higher for 1 (by at most 1.2 eV, or 11% of that one's binding against free atoms). It found 6 forms that the first hadn't, and missed 3. With a denser mesh (and a metal one layer thicker) or a wider sheet, the binding per atom of 12 clusters of four against free atoms moved by at most 0.09 eV (2%). Heaped less flat moved by at most 0.11 eV (10% of its mean size), but for one case whose new search missed the lowest heap, by 2.0 eV."], "members": [{"member": "Cu", "note": "Its own record lists doubts.", "r²SCAN+rVV10": 2.02, "PBEsol": 2.14, "rev-vdW-DF2": 1.84, "HSE06+D3(BJ)": 1.59}, {"member": "Ir", "note": "Its flat form's atoms differ in height by 1.1 Å, so that form isn't a level layer. Its own record lists doubts.", "r²SCAN+rVV10": 3.83, "PBEsol": 4.7, "rev-vdW-DF2": 4.17, "HSE06+D3(BJ)": 3.23}, {"member": "Mo", "note": "Its own record lists doubts.", "r²SCAN+rVV10": 2.51, "PBEsol": 3.83, "rev-vdW-DF2": 3.48, "HSE06+D3(BJ)": 2.16}, {"member": "Rh", "note": "Its own record lists doubts.", "r²SCAN+rVV10": 2.75, "PBEsol": 3.63, "rev-vdW-DF2": 3.18, "HSE06+D3(BJ)": 2.05}, {"member": "Ru", "note": "Its own record lists doubts.", "r²SCAN+rVV10": 3.14, "PBEsol": 4.3, "rev-vdW-DF2": 3.79, "HSE06+D3(BJ)": 2.32}, {"member": "W", "note": "A reacted structure lies 0.9 eV lower in r²SCAN+rVV10. Its own record lists doubts.", "r²SCAN+rVV10": 4.15, "PBEsol": 5.2, "rev-vdW-DF2": 4.85, "HSE06+D3(BJ)": 3.77}], "agreement": {"margin": 0.04, "all methods": {"on_each_member's_sign": {"agree": 6, "disagree": 0}, "on_each_pair's_order": {"agree": 14, "disagree": 1}}, "PBEsol against r²SCAN+rVV10": {"on_each_member's_sign": {"agree": 6, "disagree": 0}, "on_each_pair's_order": {"agree": 14, "disagree": 1}, "mean_difference": 0.9, "mean_absolute_difference_as_percent_of_the_mean_size": 29.3, "mean_absolute_difference_in_changes_between_members_as_percent_of_their_mean_size": 46.9}, "rev-vdW-DF2 against r²SCAN+rVV10": {"on_each_member's_sign": {"agree": 6, "disagree": 0}, "on_each_pair's_order": {"agree": 14, "disagree": 1}, "mean_difference": 0.485, "mean_absolute_difference_as_percent_of_the_mean_size": 17.8, "mean_absolute_difference_in_changes_between_members_as_percent_of_their_mean_size": 47.0}, "HSE06+D3(BJ) against r²SCAN+rVV10": {"on_each_member's_sign": {"agree": 6, "disagree": 0}, "on_each_pair's_order": {"agree": 14, "disagree": 1}, "mean_difference": -0.547, "mean_absolute_difference_as_percent_of_the_mean_size": 17.8, "mean_absolute_difference_in_changes_between_members_as_percent_of_their_mean_size": 23.2}}}, {"quantity": "energy per atom over the bulk metal, in eV", "methods_and_checks": ["Slab DFT in our DFT code, on the lowest flat and heaped clusters that a search with learned potentials and DFT found. Each semilocal method relaxed those, and any hybrid's or VASP's values are single points. A positive binding is a gain. One that breaks or much stretches a bond of the slab counts as reacted, and is used only where no other was found, or where most clusters react. A cluster is heaped if an atom sits on top of others, or stands over 1.2 Å above one and clearly further from the slab, so an upright one counts. Any other is called flat, and can be tilted, puckered or even three-dimensional. Either may be a saddle. This method missed our own marks against measurements. In r²SCAN+rVV10, dimers' binding on metals had a median error of 47% (0.09 eV; always guessing the measured median gives 34%), too strong in 6 of 14, with the right sign in 10 of 11 changes over 0.1 eV. Lone atoms' binding, nearly all on metals, had a median error of 26% (0.53 eV; always guessing the measured median gives 15%), too strong in 21 of 26, with the right sign in 48 of 62 changes over 0.1 eV. Whether the flat cluster of six is the lower gave the observed wetting in 50 of 59 pairs, and wrongly said 'wets' in 9 and 'does not wet' in 0, while guessing that metals alone are wetted gets 50. No nitride, silica or passivated face was among these. The search can miss a form's lowest cluster, and the slab, its mesh or a sheet's cell can be too small. A search of twice the effort from another seed, on 25 random pairs whose surface mostly stays intact, ended over 0.1 eV lower for 8 of 129 structures and as much higher for 1 (by at most 1.2 eV, or 11% of that one's binding against free atoms). It found 6 forms that the first hadn't, and missed 3. With a denser mesh (and a metal one layer thicker) or a wider sheet, the binding per atom of 12 clusters of four against free atoms moved by at most 0.09 eV (2%). Heaped less flat moved by at most 0.11 eV (10% of its mean size), but for one case whose new search missed the lowest heap, by 2.0 eV."], "members": [{"member": "Cu", "note": "Its own record lists doubts.", "r²SCAN+rVV10": 1.97, "PBEsol": 1.92, "rev-vdW-DF2": 1.65}, {"member": "Ir", "note": "Its flat form's atoms differ in height by 1.1 Å, so that form isn't a level layer. Its own record lists doubts.", "r²SCAN+rVV10": 3.49, "PBEsol": 3.62, "rev-vdW-DF2": 3.37}, {"member": "Mo", "note": "Its own record lists doubts.", "r²SCAN+rVV10": 3.33, "PBEsol": 3.28, "rev-vdW-DF2": 3.14}, {"member": "Rh", "note": "Its own record lists doubts.", "r²SCAN+rVV10": 2.85, "PBEsol": 3.03, "rev-vdW-DF2": 2.8}, {"member": "Ru", "note": "Its own record lists doubts.", "r²SCAN+rVV10": 3.36, "PBEsol": 3.45, "rev-vdW-DF2": 3.25}, {"member": "W", "note": "A reacted structure lies 0.9 eV lower in r²SCAN+rVV10. Its own record lists doubts.", "r²SCAN+rVV10": 4.04, "PBEsol": 3.93, "rev-vdW-DF2": 3.73}], "agreement": {"margin": 0.04, "all methods": {"on_each_member's_sign": {"agree": 6, "disagree": 0}, "on_each_pair's_order": {"agree": 14, "disagree": 0, "too_close_to_tell": 1}}, "PBEsol against r²SCAN+rVV10": {"on_each_member's_sign": {"agree": 6, "disagree": 0}, "on_each_pair's_order": {"agree": 14, "disagree": 0, "too_close_to_tell": 1}, "mean_difference": 0.0317, "mean_absolute_difference_as_percent_of_the_mean_size": 3.2, "mean_absolute_difference_in_changes_between_members_as_percent_of_their_mean_size": 17.3}, "rev-vdW-DF2 against r²SCAN+rVV10": {"on_each_member's_sign": {"agree": 6, "disagree": 0}, "on_each_pair's_order": {"agree": 14, "disagree": 0, "too_close_to_tell": 1}, "mean_difference": -0.183, "mean_absolute_difference_as_percent_of_the_mean_size": 5.8, "mean_absolute_difference_in_changes_between_members_as_percent_of_their_mean_size": 16.4}}}]}